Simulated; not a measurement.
{"formula": "Ni5Al3", "space_group": "Pbam", "property": "plasma frequency and Fermi velocity", "method": {"name": "r²SCAN", "program": "The DFT code and BoltzTraP2 26.3.1", "known_error": "In our tests on 28 metals, its plasma frequencies missed the measured ones by 13% in the median and were mostly too high, most of all in the magnets Fe and FeSn, at 1.7 and 2.6 times the measured."}, "notes": ["BoltzTraP2 interpolated the bands from 210 irreducible k-points. The sums over the Fermi surface are at 300 K, without spin–orbit coupling. The plasma frequency is Drude's, unscreened. All electrons are taken to have one mean free path λ, which isn't calculated. Correlations that make electrons heavier are left out."], "values": {"plasma_frequency_eV": 3.16, "rms_fermi_velocity_1e5_m_per_s": 2.85, "resistivity_times_mean_free_path_1e-16_ohm_m2": 16.0, "lowest_plasma_frequency_eV": 2.84, "highest_plasma_frequency_eV": 3.36, "resistivity_times_mean_free_path_along_best_axis_1e-16_ohm_m2": 15.1, "resistivity_times_mean_free_path_along_worst_axis_1e-16_ohm_m2": 17.9}, "structure": {"cell": {"a": 4.945, "b": 9.795, "c": 3.746}, "sites": [["Ni", "2a", 0, 0, 0], ["Ni", "4g", 0.0686, 0.2531, 0], ["Ni", "4h", 0.1975, 0.6122, 0.5], ["Al", "2c", 0, 0.5, 0], ["Al", "4h", 0.1844, 0.8608, 0.5]], "relaxed_in": "r²SCAN", "starting_structure": "a guess, made by putting other elements into another crystal's structure, and relaxing or resizing it with learned potentials"}, "ground_state": {"method": "r²SCAN", "program": "dft", "energy_above_hull_meV_per_atom": 0, "magnetic_order": "none"}, "notes_on_the_results": {"notes": ["The plasma frequency is 3.36 eV along b, 3.26 along c and 2.84 along a, with a root mean square of 3.16. On their own k-mesh, these sums have 0.53 states per eV and atom at the Fermi level.", "The resistivity times λ is 15.1 × 10⁻¹⁶ Ω m² along c, 15.2 along b and 17.9 along a, with a harmonic mean of 16.0."]}, "run_times": {"this_property": ["r²SCAN single point with band energies, 3 runs (16 atoms, 240 k-points): from 7 s (bands at 88 k-points) to 38 s (bands at 320 k-points) on 16 vCPUs, summing to 53 s.", "BoltzTraP2, band interpolation and Boltzmann transport, 2 runs (16 atoms): 5 s (8 bands, 88 irreducible k-points) and 5 s (10 bands, 210 irreducible k-points) on 4 vCPUs (AMD EPYC).", "Together these used 15 vCPU-minutes."]}}